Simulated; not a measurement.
{"material": "Pnma Ni₃B(011) on R-3m RbTmO₂(10-14)", "family": "metals on semiconductors and insulators", "design": {"substrate": "RbTmO2", "film": "Ni3B", "fit": 1}, "method": "One abrupt interface between two stoichiometric slabs in vacuum, at 0 K, with the film strained to the substrate. Indices are on the axes of each space group's standard setting. Each crystal was relaxed beforehand in r²SCAN+rVV10 in VASP. The learned potential PET-MAD ranked its faces and endings, and with D3 chose the arrangement, and but for magnetic metals and some other magnets set the film's thinning and inner displacements and each slab's far face, which DFT holds as they are. r²SCAN+rVV10 in our DFT code (PAW, 480 eV, dipole correction) relaxed up to 6 Å on each side of the interface, and the same atoms of each slab alone, for up to three pairs of endings. The values are those of the pair with the highest work of separation less the cost of its two cuts, which is the potential's less what the bare slabs gain in DFT. Band edges are those of the unstrained bulk crystals in HSE06, plus any spin–orbit shift from r²SCAN in VASP, lined up by the atoms' potentials in each slab's middle, and followed to the interface along any field there.", "check_against_measurements": {"summary": "The barriers were compared with published measurements on 249 pairs, whatever face was measured and with a pair's two barriers related by its measured gap, and were 0.45 eV off for electrons and 0.53 for holes (root mean square), with the largest misses on wide gaps. Their differences between two substrates under one metal beat predicting none, though for electrons only narrowly without the gaps of over 5 eV, but those between two metals on one substrate didn't: they were 0.44 eV off against 0.38, though 70% of those measured at 0.2 eV or more had the right sign. The works were compared with those of 62 pairs, mostly from liquid drops on ceramics or glass and then raised by 28% (the median by which the solid metals' calculated surface energies exceed their liquids' measured surface tensions), and were 0.76 J/m² too high on average, most of all on nitrides, SiC and diamond, and their differences were worse than predicting none (1.04 against 0.54 J/m²). The dipole is unchecked. Where two metals' barriers were calculated to differ by 0.65 eV or more, the measured difference was typically a third of that, so a ranking of metals is the calculation's, and may not hold in real contacts. The 25 electron barriers that were calculated at 0.6 eV or less, with 1.5 eV or more for holes, were 0.5 eV too low on average. About a fifth of the library was added after this comparison: most of its magnets, ordered alloys and semimetals, every crystal of over 24 atoms, and those with Pr, Nd or a noble gas. Eleven electron barriers with those metals, seven of them Cr's, were then 0.77 eV off, or 0.43 without Cr on BN, which was 2.2 eV too low. Three more were stopped unfinished.", "properties": {"electron barrier": {"bar": "missed, with an error in a change of substrate of 0.63 eV, against a bar of 0.40 and 1.31 for predicting no change", "least_change_taken_as_resolved": "0.65 eV"}, "hole barrier": {"bar": "missed, with an error in a change of substrate of 0.80 eV, against a bar of 0.40 and 1.71 for predicting no change", "least_change_taken_as_resolved": "0.8 eV"}}, "failed": {"a barrier's change between two metals on one substrate": "an error of 0.44 eV, against a bar of 0.40 and 0.38 for predicting no change", "work of separation": "an error in a change of 1.04 J/m², against a bar of 0.45 and 0.54 for predicting no change"}}, "known_limit": "Against measurements of liquid metals on crystals with a gap, this method's works of separation did worse than predicting no change. They are those of ideal, clean faces, and can be many times the measured ones, above all on diamond, SiC and nitrides. Where our DFT code holds a lanthanide's 4f shell in the core, it uses pslibrary's PAW files with an added f projector. That projector was set by agreement with VASP, so a repeat in VASP isn't wholly independent.", "warnings": ["The 4f electrons of Tm are held in the core, as for a trivalent atom, by pslibrary's PAW files with an added f projector that was set by agreement with VASP.", "Nothing tests how far the two crystals would react in time, or whether this interface could be grown. Other faces, endings or oxygen contents can give very different values."], "substrate": {"formula": "RbTmO2", "space_group": "R-3m", "lattice_lengths_A": [3.403, 3.403, 19.381], "face": "(10-14)", "cells_in_the_ending": 1, "outer_planes_before_relaxing": "RbTmO, O at 0.5 Å, RbTmO at 2.7 Å", "on_the_relaxed_bare_face": "each element's outermost atom lies at a depth of 0.0 Å for Rb, 0.3 Å for O and 0.5 Å for Tm", "hse06_gap_eV": 5.12, "r2scan_rvv10_gap_without_spin_orbit_coupling_eV": 4.12, "spin_orbit_coupling_included": true, "bare_ionisation_energy_eV": 4.72, "bare_electron_affinity_eV": -0.4}, "film": {"formula": "Ni3B", "space_group": "Pnma", "lattice_lengths_A": [5.139, 6.54, 4.328], "face": "(011)", "cells_in_the_ending": 1, "outer_planes_before_relaxing": "Ni₂, B₂ at 0.3 Å, Ni₂ at 0.7 Å, Ni₂ at 1.4 Å", "on_the_relaxed_bare_face": "each element's outermost atom lies at a depth of 0.0 Å for Ni and 0.4 Å for B", "note": "The lattice lengths are the unstrained crystal's, and the bare levels the strained film's.", "bare_work_function_eV": 4.59}, "fit": "2 cells of Ni₃B(011) on 3 of RbTmO₂(10-14), with [01-1] along [20-2-1], in 77.2 Å² and 224 atoms; the film is strained by −0.7% and −3.6% in the plane and +2.6% along its normal", "values": {"electron_barrier_eV": 1.88, "hole_barrier_eV": 3.24, "work_of_separation_J_per_m2": 1.59, "shortest_distance_across_A": 1.91, "interface_dipole_eV": 3.11}, "standard_errors": {"work_of_separation_J_per_m2": 0.01, "electron_barrier_eV": 0.24, "hole_barrier_eV": 0.24, "interface_dipole_eV": 0.25, "shortest_distance_across_A": 0.04}, "definitions": {"electron_barrier_eV": "The substrate's conduction edge less the Fermi level.", "hole_barrier_eV": "The Fermi level less the substrate's valence edge.", "work_of_separation_J_per_m2": "The energy to part the interface into two relaxed slabs, with the film still strained.", "shortest_distance_across_A": "The shortest distance between an atom of the substrate and one of the film.", "interface_dipole_eV": "How far joining raises the film's levels against the substrate's, from where a common vacuum level puts them.", "standard_errors": "Rough allowances for tied endings, a field in a slab, charge in r²SCAN's bands or a semimetal's gap on the k-mesh. They aren't statistical, and leave out the method's own error."}, "search": ["the learned potential PET-MAD, with D3's dispersion, relaxed 48 placings of 3 pairs of endings, and has a work of separation of 1.62 J/m² for this one", "RbTmO₂ ends, before relaxing and in one cell of its face, in RbTmO, O at 0.5 Å, RbTmO at 2.7 Å", "Ni₃B ends, before relaxing and in one cell of its face, in Ni₂, B₂ at 0.3 Å, Ni₂ at 0.7 Å, Ni₂ at 1.4 Å", "the potential has no spin, and was given Y in place of Tm"], "other_endings": ["in the same DFT with Ni₃B ending in Ni, Ni at 0.9 Å, Ni₂ at 1.2 Å, B₂ at 1.6 Å (the cut goes through a plane of Ni₂, and leaves it partly filled, with Ni), which ranks 0.03 J/m² behind: electron barrier 2.35 eV, hole barrier 2.77 eV, dipole +2.62 eV and work of separation 1.57 J/m², with a bare work function of 4.57 eV for Ni₃B and Ni–O nearest across (its joined cell's furthest atom, of Rb, moved 0.53 Å)", "in the same DFT with Ni₃B ending in Ni₂, Ni₂ at 0.3 Å, B₂ at 0.7 Å, Ni₂ at 1.0 Å, which ranks 0.13 J/m² behind: electron barrier 2.04 eV, hole barrier 3.08 eV, dipole +3.31 eV and work of separation 1.20 J/m², with a bare work function of 4.94 eV for Ni₃B and Ni–O nearest across (its joined cell's furthest atom, of O, moved 0.62 Å)", "another pair of endings ties with the first, in this ranking or in the potential's alone, so its values could have come first"], "bonding": "shortest distance across 1.91 Å (Ni–O, the film's atom first); contacts within 1.17 times their covalent radii and 0.7 Å of both atoms' shortest: Ni–O 6.5 per nm² at 1.91–2.05 Å, Ni–Tm 2.6 per nm² at 2.68–3.06 Å, B–Tm 2.6 per nm² at 2.77–3.02 Å, B–Rb 3.9 per nm² at 2.95–3.51 Å, Ni–Rb 7.8 per nm² at 3.12–3.60 Å", "structure": {"cell_A": [[0.0, 7.562, 0.0], [-10.21, 0.0, 0.0], [0.0, 0.0, 48.0]], "symbols": "O Rb Tm O O Rb Tm O O Rb Tm O O Rb Tm O O Rb Tm O O Rb Tm O O Rb Tm O O Rb Tm O O Rb Tm O O Rb Tm O O Rb Tm O O Rb Tm O O Rb Tm O O Rb Tm O O Rb Tm O O Rb Tm O O Rb Tm O O Rb Tm O O Rb Tm O O Rb Tm O O Rb Tm O O Rb Tm O O Rb Tm O O Rb Tm O Ni Ni Ni Ni Ni Ni B B Ni Ni Ni Ni B B Ni Ni Ni Ni Ni Ni Ni Ni B B Ni Ni Ni Ni B B Ni Ni Ni Ni Ni Ni Ni Ni B B Ni Ni Ni Ni B B Ni Ni Ni Ni Ni Ni Ni Ni B B Ni Ni Ni Ni B B Ni Ni Ni Ni Ni Ni Ni Ni B B Ni Ni Ni Ni B B Ni Ni Ni Ni Ni Ni Ni Ni B B Ni Ni Ni Ni B B Ni Ni Ni Ni Ni Ni Ni Ni B B Ni Ni Ni Ni B B Ni Ni Ni Ni Ni Ni Ni Ni B B Ni Ni Ni Ni B B Ni Ni", "substrate_atoms": 96, "positions_from_the_learned_potential_A": [[-6.81, 6.62, 7.09], [-5.1, 4.29, 6.78], [-5.11, 0.46, 7.37], [-3.4, 2.03, 7.48], [-5.11, 0.63, 9.55], [-6.8, 5.85, 9.76], [-6.81, 2.18, 9.76], [-5.11, 3.64, 10.05], [-6.81, 2.21, 12.12], [-5.1, 7.46, 12.37], [-5.1, 3.68, 12.37], [-3.4, 5.15, 12.63], [-5.1, 3.75, 14.63], [-6.81, 1.43, 14.89], [-6.81, 5.22, 14.89], [-5.1, 6.69, 15.14], [-6.81, 5.28, 17.15], [-5.1, 2.97, 17.41], [-5.1, 6.75, 17.41], [-3.4, 0.66, 17.66], [-5.1, 6.81, 19.67], [-6.81, 4.5, 19.93], [-6.81, 0.72, 19.93], [-5.1, 2.19, 20.18], [-6.82, 0.77, 22.25], [-5.11, 6.07, 22.52], [-5.1, 2.27, 22.46], [-3.36, 3.77, 22.82], [-5.12, 2.36, 24.64], [-6.67, 0.09, 25.25], [-6.76, 3.88, 24.97], [-5.12, 5.3, 25.3], [-3.41, 6.62, 7.09], [-1.69, 4.29, 6.78], [-1.7, 0.46, 7.37], [-0.0, 2.03, 7.48], [-1.7, 0.63, 9.55], [-3.4, 5.85, 9.76], [-3.4, 2.18, 9.76], [-1.7, 3.64, 10.05], [-3.4, 2.21, 12.12], [-1.7, 7.46, 12.37], [-1.7, 3.68, 12.37], [-0.0, 5.15, 12.63], [-1.7, 3.75, 14.63], [-3.4, 1.43, 14.89], [-3.4, 5.22, 14.89], [-1.7, 6.69, 15.14], [-3.4, 5.28, 17.15], [-1.7, 2.97, 17.41], [-1.7, 6.75, 17.41], [-0.0, 0.66, 17.66], [-1.7, 6.81, 19.67], [-3.4, 4.5, 19.93], [-3.4, 0.72, 19.93], [-1.7, 2.19, 20.18], [-3.39, 0.78, 22.22], [-1.68, 6.01, 22.58], [-1.7, 2.25, 22.54], [-0.0, 3.71, 22.94], [-1.74, 2.27, 24.98], [-3.48, 0.08, 24.9], [-3.48, 3.75, 25.16], [-1.82, 5.3, 25.33], [-0.0, 6.62, 7.09], [-8.5, 4.29, 6.78], [-8.51, 0.46, 7.37], [-6.81, 2.03, 7.48], [-8.51, 0.63, 9.55], [-10.21, 5.85, 9.76], [-0.0, 2.18, 9.76], [-8.51, 3.64, 10.05], [-10.21, 2.21, 12.12], [-8.51, 7.46, 12.37], [-8.51, 3.68, 12.37], [-6.81, 5.15, 12.63], [-8.51, 3.75, 14.63], [-10.21, 1.43, 14.89], [-10.21, 5.22, 14.89], [-8.51, 6.69, 15.14], [-10.21, 5.28, 17.15], [-8.51, 2.97, 17.41], [-8.51, 6.75, 17.41], [-6.81, 0.66, 17.66], [-8.51, 6.81, 19.67], [-10.21, 4.5, 19.93], [-10.21, 0.72, 19.93], [-8.51, 2.19, 20.18], [-0.0, 0.78, 22.26], [-8.52, 6.08, 22.57], [-8.51, 2.22, 22.54], [-6.85, 3.78, 22.71], [-8.43, 2.32, 25.0], [-0.06, 0.02, 25.16], [-0.0, 3.8, 25.24], [-8.5, 5.32, 25.21], [-5.91, 5.8, 41.22], [-4.08, 2.02, 41.22], [-1.21, 2.6, 40.43], [-3.67, 6.38, 40.43], [-5.44, 0.39, 40.17], [-4.55, 4.17, 40.17], [-3.06, 2.9, 39.87], [-1.82, 6.68, 39.86], [-2.73, 0.86, 39.58], [-2.15, 4.64, 39.58], [-4.61, 2.17, 38.76], [-5.38, 5.96, 38.76], [-4.31, 0.1, 38.51], [-5.68, 3.88, 38.51], [-2.09, 2.66, 38.1], [-2.8, 6.44, 38.1], [-6.12, 0.51, 37.72], [-3.87, 4.29, 37.72], [-1.31, 4.83, 36.87], [-3.57, 1.05, 36.87], [-5.35, 2.69, 36.5], [-4.64, 6.47, 36.5], [-3.12, 5.24, 36.14], [-1.77, 1.46, 36.14], [-2.78, 3.15, 35.82], [-2.1, 6.93, 35.82], [-4.66, 4.49, 35.1], [-5.33, 0.71, 35.1], [-4.31, 2.4, 34.77], [-5.67, 6.18, 34.77], [-2.08, 4.95, 34.41], [-2.8, 1.17, 34.41], [-6.12, 2.8, 34.04], [-3.87, 6.58, 34.04], [-1.32, 7.14, 33.18], [-3.57, 3.36, 33.18], [-5.35, 4.99, 32.81], [-4.64, 1.21, 32.81], [-3.12, 7.54, 32.45], [-1.76, 3.76, 32.45], [-2.82, 5.45, 32.15], [-2.11, 1.68, 32.11], [-4.67, 6.81, 31.38], [-5.33, 3.04, 31.34], [-4.34, 4.76, 31.04], [-5.65, 0.97, 31.06], [-2.13, 7.23, 30.75], [-2.89, 3.48, 30.72], [-6.12, 5.14, 30.27], [-3.86, 1.32, 30.3], [-1.33, 1.98, 29.49], [-3.64, 5.72, 29.39], [-5.45, 7.24, 29.02], [-4.63, 3.54, 28.91], [-3.12, 2.25, 28.68], [-1.79, 6.03, 28.86], [-2.62, 0.25, 28.41], [-2.25, 4.0, 28.44], [-4.57, 1.44, 27.66], [-5.27, 5.37, 27.27], [-4.13, 6.9, 27.68], [-5.9, 2.87, 27.55], [-1.92, 2.05, 26.96], [-2.54, 5.83, 27.01], [-0.8, 5.8, 41.22], [-9.19, 2.02, 41.22], [-6.32, 2.6, 40.43], [-8.78, 6.38, 40.43], [-0.34, 0.39, 40.17], [-9.65, 4.17, 40.17], [-8.17, 2.9, 39.87], [-6.92, 6.68, 39.86], [-7.84, 0.86, 39.58], [-7.26, 4.64, 39.58], [-9.72, 2.17, 38.76], [-0.27, 5.96, 38.76], [-9.41, 0.1, 38.51], [-0.58, 3.88, 38.51], [-7.19, 2.66, 38.1], [-7.9, 6.44, 38.1], [-1.01, 0.51, 37.72], [-8.97, 4.29, 37.72], [-6.42, 4.83, 36.87], [-8.68, 1.05, 36.87], [-0.25, 2.69, 36.5], [-9.74, 6.47, 36.5], [-8.22, 5.24, 36.14], [-6.87, 1.46, 36.14], [-7.88, 3.15, 35.82], [-7.21, 6.93, 35.82], [-9.76, 4.49, 35.1], [-0.23, 0.71, 35.1], [-9.42, 2.4, 34.77], [-0.57, 6.18, 34.77], [-7.19, 4.95, 34.41], [-7.9, 1.17, 34.41], [-1.02, 2.8, 34.04], [-8.97, 6.58, 34.04], [-6.42, 7.14, 33.18], [-8.67, 3.36, 33.18], [-0.25, 4.99, 32.81], [-9.74, 1.21, 32.81], [-8.23, 7.54, 32.45], [-6.87, 3.76, 32.45], [-7.87, 5.46, 32.1], [-7.17, 1.67, 32.15], [-9.76, 6.77, 31.44], [-0.21, 3.0, 31.43], [-9.4, 4.7, 31.05], [-0.58, 0.92, 31.07], [-7.15, 7.28, 30.75], [-7.83, 3.46, 30.73], [-1.06, 5.05, 30.42], [-8.94, 1.29, 30.41], [-6.36, 1.88, 29.4], [-8.6, 5.74, 29.48], [-0.35, 7.29, 29.24], [-9.59, 3.54, 29.2], [-8.21, 2.23, 28.84], [-6.82, 5.96, 28.52], [-7.76, 0.22, 28.38], [-7.14, 3.99, 28.43], [-9.79, 1.46, 27.89], [-0.27, 5.24, 27.88], [-9.35, 6.92, 27.85], [-0.62, 3.16, 27.82], [-7.73, 2.24, 26.91], [-8.21, 5.62, 27.04]], "relaxed_positions_A": [[-6.81, 6.62, 7.09], [-5.1, 4.29, 6.78], [-5.11, 0.46, 7.37], [-3.4, 2.03, 7.48], [-5.11, 0.63, 9.55], [-6.8, 5.85, 9.76], [-6.81, 2.18, 9.76], [-5.11, 3.64, 10.05], [-6.81, 2.21, 12.12], [-5.1, 7.46, 12.37], [-5.1, 3.68, 12.37], [-3.4, 5.15, 12.63], [-5.1, 3.75, 14.63], [-6.81, 1.43, 14.89], [-6.81, 5.22, 14.89], [-5.1, 6.69, 15.14], [-6.81, 5.28, 17.15], [-5.1, 2.97, 17.41], [-5.1, 6.75, 17.41], [-3.4, 0.66, 17.66], [-5.1, 6.81, 19.67], [-6.81, 4.5, 19.93], [-6.81, 0.72, 19.93], [-5.1, 2.19, 20.18], [-6.82, 0.8, 22.19], [-5.13, 6.07, 22.47], [-5.11, 2.26, 22.41], [-3.38, 3.73, 22.75], [-5.13, 2.37, 24.55], [-6.73, 0.11, 25.18], [-6.77, 3.84, 24.85], [-5.13, 5.21, 25.23], [-3.41, 6.62, 7.09], [-1.69, 4.29, 6.78], [-1.7, 0.46, 7.37], [-0.0, 2.03, 7.48], [-1.7, 0.63, 9.55], [-3.4, 5.85, 9.76], [-3.4, 2.18, 9.76], [-1.7, 3.64, 10.05], [-3.4, 2.21, 12.12], [-1.7, 7.46, 12.37], [-1.7, 3.68, 12.37], [0.0, 5.15, 12.63], [-1.7, 3.75, 14.63], [-3.4, 1.43, 14.89], [-3.4, 5.22, 14.89], [-1.7, 6.69, 15.14], [-3.4, 5.28, 17.15], [-1.7, 2.97, 17.41], [-1.7, 6.75, 17.41], [0.0, 0.66, 17.66], [-1.7, 6.81, 19.67], [-3.4, 4.5, 19.93], [-3.4, 0.72, 19.93], [-1.7, 2.19, 20.18], [-3.4, 0.81, 22.16], [-1.69, 6.03, 22.51], [-1.71, 2.25, 22.47], [-0.02, 3.69, 22.83], [-1.75, 2.29, 24.83], [-3.51, 0.09, 24.83], [-3.48, 3.74, 24.99], [-1.83, 5.24, 25.21], [-0.0, 6.62, 7.09], [-8.5, 4.29, 6.78], [-8.51, 0.46, 7.37], [-6.81, 2.03, 7.48], [-8.51, 0.63, 9.55], [-10.21, 5.85, 9.76], [-0.0, 2.18, 9.76], [-8.51, 3.64, 10.05], [-10.21, 2.21, 12.12], [-8.51, 7.46, 12.37], [-8.51, 3.68, 12.37], [-6.81, 5.15, 12.63], [-8.51, 3.75, 14.63], [-10.21, 1.43, 14.89], [-10.21, 5.22, 14.89], [-8.51, 6.69, 15.14], [-10.21, 5.28, 17.15], [-8.51, 2.97, 17.41], [-8.51, 6.75, 17.41], [-6.81, 0.66, 17.66], [-8.51, 6.81, 19.67], [-10.21, 4.5, 19.93], [-10.21, 0.72, 19.93], [-8.51, 2.19, 20.18], [-0.01, 0.81, 22.19], [-8.53, 6.08, 22.5], [-8.52, 2.24, 22.47], [-6.85, 3.74, 22.66], [-8.48, 2.36, 24.83], [-0.05, 0.02, 25.09], [-0.03, 3.81, 25.07], [-8.5, 5.25, 25.1], [-5.87, 5.77, 41.17], [-4.05, 1.99, 41.17], [-1.18, 2.57, 40.38], [-3.64, 6.35, 40.38], [-5.41, 0.36, 40.13], [-4.51, 4.14, 40.12], [-3.03, 2.86, 39.82], [-1.79, 6.64, 39.82], [-2.7, 0.82, 39.53], [-2.12, 4.61, 39.53], [-4.58, 2.14, 38.72], [-5.34, 5.92, 38.72], [-4.27, 0.07, 38.46], [-5.65, 3.85, 38.46], [-2.05, 2.63, 38.05], [-2.76, 6.41, 38.05], [-6.08, 0.47, 37.67], [-3.83, 4.25, 37.67], [-1.28, 4.8, 36.82], [-3.54, 1.02, 36.82], [-5.32, 2.65, 36.46], [-4.6, 6.43, 36.46], [-3.08, 5.21, 36.1], [-1.73, 1.43, 36.09], [-2.74, 3.11, 35.77], [-2.07, 6.89, 35.77], [-4.62, 4.45, 35.05], [-5.3, 0.67, 35.05], [-4.28, 2.36, 34.72], [-5.64, 6.14, 34.72], [-2.05, 4.92, 34.37], [-2.76, 1.14, 34.36], [-6.09, 2.76, 34.0], [-3.83, 6.54, 34.0], [-1.28, 7.11, 33.13], [-3.53, 3.33, 33.13], [-5.32, 4.95, 32.76], [-4.6, 1.17, 32.76], [-3.09, 7.51, 32.4], [-1.73, 3.73, 32.4], [-2.78, 5.41, 32.09], [-2.08, 1.64, 32.06], [-4.63, 6.77, 31.32], [-5.29, 3.01, 31.3], [-4.32, 4.73, 30.98], [-5.62, 0.9, 31.05], [-2.12, 7.2, 30.68], [-2.88, 3.43, 30.67], [-6.11, 5.09, 30.24], [-3.84, 1.28, 30.22], [-1.31, 1.93, 29.45], [-3.63, 5.67, 29.3], [-5.43, 7.17, 28.99], [-4.64, 3.49, 28.79], [-3.11, 2.21, 28.57], [-1.77, 5.98, 28.79], [-2.56, 0.21, 28.3], [-2.18, 3.95, 28.42], [-4.59, 1.35, 27.66], [-5.28, 5.4, 27.19], [-4.09, 6.86, 27.63], [-6.04, 2.63, 27.53], [-1.94, 2.06, 26.84], [-2.54, 5.75, 26.94], [-0.77, 5.77, 41.17], [-9.15, 1.99, 41.17], [-6.28, 2.57, 40.38], [-8.74, 6.35, 40.38], [-0.3, 0.36, 40.13], [-9.62, 4.14, 40.12], [-8.13, 2.86, 39.82], [-6.89, 6.64, 39.82], [-7.8, 0.82, 39.53], [-7.22, 4.61, 39.53], [-9.68, 2.14, 38.72], [-0.24, 5.92, 38.72], [-9.38, 0.07, 38.46], [-0.54, 3.85, 38.46], [-7.16, 2.63, 38.05], [-7.87, 6.41, 38.05], [-0.98, 0.47, 37.67], [-8.94, 4.25, 37.67], [-6.38, 4.8, 36.82], [-8.64, 1.02, 36.82], [-0.21, 2.65, 36.46], [-9.71, 6.43, 36.46], [-8.19, 5.21, 36.1], [-6.84, 1.43, 36.09], [-7.85, 3.11, 35.77], [-7.17, 6.89, 35.77], [-9.73, 4.45, 35.05], [-0.19, 0.67, 35.05], [-9.38, 2.36, 34.72], [-0.54, 6.14, 34.72], [-7.15, 4.92, 34.37], [-7.87, 1.14, 34.36], [-0.98, 2.76, 34.0], [-8.94, 6.54, 34.0], [-6.39, 7.11, 33.13], [-8.64, 3.33, 33.13], [-0.21, 4.95, 32.76], [-9.71, 1.17, 32.76], [-8.19, 7.51, 32.4], [-6.83, 3.73, 32.4], [-7.84, 5.41, 32.06], [-7.14, 1.64, 32.1], [-9.73, 6.74, 31.39], [-0.18, 2.97, 31.37], [-9.38, 4.67, 31.0], [-0.55, 0.88, 31.03], [-7.13, 7.24, 30.7], [-7.83, 3.41, 30.69], [-1.04, 5.01, 30.37], [-8.9, 1.25, 30.34], [-6.34, 1.83, 29.43], [-8.57, 5.7, 29.42], [-0.32, 7.22, 29.19], [-9.58, 3.5, 29.1], [-8.16, 2.19, 28.75], [-6.8, 5.92, 28.45], [-7.71, 0.21, 28.28], [-7.1, 3.94, 28.4], [-9.8, 1.39, 27.86], [-0.24, 5.21, 27.79], [-9.3, 6.86, 27.79], [-0.59, 3.11, 27.69], [-7.92, 2.4, 26.8], [-8.18, 5.52, 26.96]], "largest_force_eV_per_A": 0.054}, "run_times": ["structure search with the learned potential PET-MAD and D3 (224 atoms): 577 s on 16 vCPUs (AMD EPYC).", "r²SCAN+rVV10 potentials and edges of a bulk crystal in our DFT code (4 atoms): 5 s on 16 vCPUs (AMD EPYC).", "HSE06 band edges of a bulk crystal in our DFT code (4 atoms): 40 s on 16 vCPUs (AMD EPYC).", "r²SCAN+rVV10 relaxation of a slab in our DFT code, 7 runs (96 to 224 atoms): 67 to 1,379 s each on 16 vCPUs (AMD EPYC, Intel Xeon).", "r²SCAN+rVV10 single point of a slab in our DFT code, 3 runs (224 atoms): 454 to 713 s each on 60 vCPUs (Intel Xeon).", "r²SCAN+rVV10 single point of a slab in our DFT code, 4 runs (96 to 128 atoms): 94 to 556 s each on 16 vCPUs (Intel Xeon)."]}